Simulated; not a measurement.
{"formula": "Mg2AgGa7", "space_group": "P-4m2", "property": "Bader charges", "method": {"name": "r²SCAN, with Bader's analysis of the density", "program": "our DFT code", "known_error": "In our tests on over 100 crystals, our DFT code's and VASP's mean charges of an element differed by 0.01 e in the median, and by about 0.3 e at most, in perchlorates, where our DFT code's match a calculation with all the electrons."}, "notes": ["Sites are numbered by element in the order of the structure's list, and are given only where an element's atoms differ by 0.05 e or more.", "A Bader charge is not an oxidation state: in a salt it's usually smaller, and in an alloy it also counts how the atoms share the space.", "Our own script averages the atoms' charges, and gives any maximum of the density on a bond between two like atoms of a non-metal or metalloid to those atoms.", "Electrons between the atoms, as in an electride, count as an atom's unless the density has a maximum there."], "structure": {"cell": {"a": 4.1, "c": 11.269}, "sites": [["Mg", "2g", 0, 0.5, 0.223], ["Ag", "1a", 0, 0, 0], ["Ga", "1b", 0.5, 0.5, 0], ["Ga", "1c", 0.5, 0.5, 0.5], ["Ga", "1d", 0, 0, 0.5], ["Ga", "2g", 0, 0.5, 0.6407], ["Ga", "2g", 0, 0.5, 0.8552]], "relaxed_in": "r²SCAN", "starting_structure": "a guess, made by putting other elements into another crystal's structure, and relaxing or resizing it with learned potentials"}, "values": {"mean_charges_e": {"Mg": 1.51, "Ag": -0.56, "Ga": -0.35}, "charges_of_unlike_sites_e": {"Ga1": -0.13, "Ga2": -0.03, "Ga3": -0.04, "Ga4": -0.5, "Ga5": -0.63}, "mean_basin_volumes_Å3": {"Mg": 8.8, "Ag": 21.3, "Ga": 21.5}}, "ground_state": {"method": "r²SCAN", "program": "our DFT code", "energy_above_hull_meV_per_atom": 78, "magnetic_order": "none"}, "run_times": {"this_property": ["Our DFT code, r²SCAN single point with Bader charges (10 atoms, 432 k-points): 40 s on 4 vCPUs (AMD EPYC)."]}}